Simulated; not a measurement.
{"property": "wetting of a surface by a metal: the energies of its first pseudomorphic layers", "metal": "Ru", "substrate": "bare TaC(100)", "series": ["Whole layers on bare TaC(100), by the metal", "Whole layers of Ru, by the substrate"], "slab": "The slab was cut from the bulk crystal, with 8 atomic layers. The lowest 2 are held at the bulk's places. Its cell has 16 atoms. ", "method": "Plane-wave PAW DFT, with a dipole correction, a 15×15 k-mesh and 0.15 eV of Gaussian smearing, from which the energies are extrapolated to none. r²SCAN+rVV10 (cutoff 450 eV) chose the structures. PBEsol (420 eV), rev-vdW-DF2 (420 eV) and RPBE (420 eV) relaxed those again wherever they give a value, with no wider search. All are on r²SCAN+rVV10's lattice. In the DFT code each final energy had a search for lower electronic states with collinear spins, which doesn't try every magnetic order. There is no spin–orbit, zero-point or thermal term, and no vibrations were calculated. The free atom is in each method's lowest state, which needn't be the real atom's.", "search": "Each layer has one atom in the face's smallest cell. It was relaxed from several symmetric places on each of the lowest stacks so far. Each method then relaxed the best again from a shifted start with no symmetry, while the other places may be saddles. The face's smallest cell allows nothing with a longer period, such as a slightly denser or looser layer, a dislocation, a ripple, or an alloy or antiferromagnetic order within a layer, any of which could lie lower. The clean face is unreconstructed too, which favours wetting where the real one reconstructs.", "definitions": "A layer's energy is the best stack's with it less the best without it, for each atom, over the unstrained bulk metal. If the first is negative, a whole layer is lower than large islands on this bare surface, so the metal wets it in equilibrium. If it's positive, this pseudomorphic layer alone doesn't wet.", "known_errors": "This method missed our own mark against measurements. In r²SCAN+rVV10 the first layer's sign gave the observed growth in 29 of 35 pairs, and wrongly said 'wets' in 1 and 'does not wet' in 5, while guessing that metals alone are wetted gets 29. Most of the latter misses are cobalt's. Real growth needn't be in equilibrium, and no nitride or carbide was among those pairs. On twelve of their own faces, metals' layers, which should be zero, were within 0.04 eV of it (about 1% of their cohesive energies). The smallest cell can hold a layer that isn't stable. ", "layers'_energies_over_the_bulk_metal_eV": {"layer 1": {"r²SCAN+rVV10": 1.11, "PBEsol": 1.13, "rev-vdW-DF2": 1.05, "RPBE": 0.99}, "layer 2": {"r²SCAN+rVV10": 0.47, "PBEsol": 0.59, "rev-vdW-DF2": 0.53, "RPBE": 0.45}, "layer 3": {"r²SCAN+rVV10": 0.28, "PBEsol": 0.31, "rev-vdW-DF2": 0.31, "RPBE": 0.34}}, "agreement_on_the_sign": {"layer 1": "all 4 methods agree", "layer 2": "all 4 methods agree", "layer 3": "all 4 methods agree"}, "first_layer's_change_of_the_surface_energy_J_per_m2": {"r²SCAN+rVV10": 1.8, "PBEsol": 1.82, "rev-vdW-DF2": 1.7, "RPBE": 1.6}, "first_layer's_binding_against_free_atoms_eV": {"r²SCAN+rVV10": 5.56, "PBEsol": 6.64, "rev-vdW-DF2": 6.11, "RPBE": 4.99}, "free_atom's_unpaired_electrons": {"r²SCAN+rVV10": 4.0, "PBEsol": 4.0, "rev-vdW-DF2": 4.0, "RPBE": 4.0}, "bulk_metal_cohesive_energy_eV": {"r²SCAN+rVV10": 6.67, "PBEsol": 7.77, "rev-vdW-DF2": 7.16, "RPBE": 5.98}, "in_r²SCAN+rVV10": {"surface_cell_ang": [[2.62, -1.747], [1.747, 2.62]], "bulk_metal": "hcp, with a = 2.697 Å and c = 4.253 Å", "principal_strains_of_the_layers_percent": {"against bcc (100) at the same volume per atom": [5.3, 5.3]}, "clean_slab": {"work_function_eV": 3.68}, "with 1 layer": {"neighbours_beneath_from_the_first_layer_up": ["1 C at 1.90 Å, and straight above C at a depth of 1.90 Å"], "top_layer's_other_places_over_this_one_eV": {"1 Ta at 2.27 Å, and straight above Ta at a depth of 2.27 Å": 2.06}, "bader_charges_from_the_first_layer_up_e": [-0.27], "Hirshfeld_moments_from_the_first_layer_up_muB": [0.0], "top_layer's_d_band_centre_within_-10_to_8_eV_of_the_Fermi_level_eV": -1.03, "work_function_eV": 3.68, "atoms_ang": ["Ta 0.000 0.000 2.000", "C 2.184 0.437 2.000", "C 0.000 0.000 4.227", "Ta 2.184 0.437 4.227", "Ta 0.000 0.000 6.428", "C 2.184 0.437 6.456", "C 0.000 0.000 8.644", "Ta 2.184 0.437 8.702", "Ta 0.000 0.000 10.889", "C 2.184 0.437 10.888", "C 0.000 0.000 13.129", "Ta 2.184 0.437 13.066", "Ta 0.000 0.000 15.353", "C 2.184 0.437 15.354", "Ta 2.184 0.437 17.602", "C 0.000 0.000 17.452", "Ru 0.000 0.000 19.355"]}, "with 2 layers": {"neighbours_beneath_from_the_first_layer_up": ["1 C at 2.01 Å, and straight above C at a depth of 2.01 Å", "4 Ru at 2.57 Å, and straight above Ta at a depth of 3.26 Å"], "bader_charges_from_the_first_layer_up_e": [-0.04, -0.07], "Hirshfeld_moments_from_the_first_layer_up_muB": [0.57, 1.35], "top_layer's_d_band_centre_within_-10_to_8_eV_of_the_Fermi_level_eV": -1.41, "work_function_eV": 4.63, "atoms_ang": ["Ta 0.000 0.000 2.000", "C 2.184 0.437 2.000", "C 0.000 0.000 4.227", "Ta 2.184 0.437 4.227", "Ta 0.000 0.000 6.437", "C 2.184 0.437 6.453", "C 0.000 0.000 8.654", "Ta 2.184 0.437 8.690", "Ta 0.000 0.000 10.895", "C 2.184 0.437 10.889", "C 0.000 0.000 13.122", "Ta 2.184 0.437 13.085", "Ta 0.000 0.000 15.313", "C 2.184 0.437 15.352", "Ta 2.184 0.437 17.529", "C 0.000 0.000 17.508", "Ru 0.000 0.000 19.519", "Ru 2.184 0.437 20.794"]}, "with 3 layers": {"neighbours_beneath_from_the_first_layer_up": ["1 C at 1.99 Å, and straight above C at a depth of 1.99 Å", "4 Ru at 2.71 Å, and straight above Ta at a depth of 3.43 Å", "4 Ru at 2.52 Å and 1 Ru at 2.72 Å, and straight above Ru at a depth of 2.72 Å"], "bader_charges_from_the_first_layer_up_e": [-0.14, 0.06, -0.1], "Hirshfeld_moments_from_the_first_layer_up_muB": [0.54, 1.13, 0.85], "top_layer's_d_band_centre_within_-10_to_8_eV_of_the_Fermi_level_eV": -1.41, "work_function_eV": 4.24, "atoms_ang": ["Ta 0.000 0.000 2.000", "C 2.184 0.437 2.000", "C 0.000 0.000 4.227", "Ta 2.184 0.437 4.227", "Ta 0.000 0.000 6.429", "C 2.184 0.436 6.456", "C 0.001 -0.001 8.645", "Ta 2.184 0.436 8.701", "Ta 0.001 -0.001 10.892", "C 2.185 0.436 10.887", "C 0.002 -0.001 13.129", "Ta 2.185 0.436 13.065", "Ta 0.002 -0.001 15.342", "C 2.186 0.435 15.357", "Ta 2.186 0.435 17.578", "C 0.002 -0.002 17.471", "Ru 0.003 -0.002 19.460", "Ru 2.187 0.435 21.004", "Ru 4.370 0.871 22.183"]}}, "run_times": ["r²SCAN+rVV10 relaxation of a clean slab (16 atoms): 367 s on 16 vCPUs (Intel Xeon).", "r²SCAN+rVV10 relaxation of whole layers, with the search for lower states, in the DFT code, 5 runs (17 to 18 atoms): 393 to 2,587 s each on 8 vCPUs (AMD EPYC, Intel Xeon).", "r²SCAN+rVV10 relaxation of whole layers from a shifted start, with no symmetry, in the DFT code, 4 runs (17 to 18 atoms): 193 to 1,341 s each on 8 vCPUs (AMD EPYC, AMD EPYC 9755, Intel Xeon).", "PBEsol relaxation of a clean slab (16 atoms): 26 s on 16 vCPUs (Intel Xeon).", "PBEsol relaxation of whole layers, with the search for lower states, in the DFT code, 3 runs (17 to 19 atoms): 76 to 895 s each on 16 vCPUs (AMD EPYC, Intel Xeon).", "PBEsol relaxation of whole layers from a shifted start, with no symmetry, in the DFT code, 3 runs (17 to 19 atoms): 68 to 319 s each on 16 vCPUs (AMD EPYC, Intel Xeon).", "rev-vdW-DF2 relaxation of a clean slab (16 atoms): 38 s on 16 vCPUs (Intel Xeon).", "rev-vdW-DF2 relaxation of whole layers, with the search for lower states, in the DFT code, 3 runs (17 to 19 atoms): 141 to 252 s each on 16 vCPUs (AMD EPYC, Intel Xeon).", "rev-vdW-DF2 relaxation of whole layers from a shifted start, with no symmetry, in the DFT code, 3 runs (17 to 19 atoms): 78 to 131 s each on 16 vCPUs (AMD EPYC).", "RPBE relaxation of a clean slab (16 atoms): 18 s on 16 vCPUs (AMD EPYC).", "RPBE relaxation of whole layers, with the search for lower states, in the DFT code, 3 runs (17 to 19 atoms): 122 to 338 s each on 16 vCPUs (AMD EPYC, Intel Xeon).", "RPBE relaxation of whole layers from a shifted start, with no symmetry, in the DFT code, 3 runs (17 to 19 atoms): 68 to 262 s each on 16 vCPUs (AMD EPYC).", "r²SCAN+rVV10 relaxation of whole layers, with the search for lower states, in the DFT code, 2 runs (19 atoms): 534 to 1,299 s each on 16 vCPUs (AMD EPYC, Intel Xeon).", "r²SCAN+rVV10 relaxation of whole layers from a shifted start, with no symmetry, in the DFT code, 3 runs (19 atoms): 243 to 535 s each on 16 vCPUs (AMD EPYC, Intel Xeon).", "r²SCAN+rVV10 single point of a clean slab, with the search for lower states, in the DFT code (16 atoms): 154 s on 16 vCPUs (AMD EPYC).", "r²SCAN+rVV10 states of a free atom in the DFT code (1 atoms): 40 s on 8 vCPUs (AMD EPYC).", "r²SCAN+rVV10 relaxation of a bulk metal in the DFT code (2 atoms): 12 s on 8 vCPUs (AMD EPYC).", "PBEsol single point of a clean slab, with the search for lower states, in the DFT code (16 atoms): 288 s on 16 vCPUs (Intel Xeon).", "PBEsol states of a free atom in the DFT code (1 atoms): 14 s on 8 vCPUs (AMD EPYC).", "PBEsol relaxation of a bulk metal in the DFT code (2 atoms): 8 s on 8 vCPUs (AMD EPYC).", "rev-vdW-DF2 single point of a clean slab, with the search for lower states, in the DFT code (16 atoms): 115 s on 16 vCPUs (AMD EPYC).", "rev-vdW-DF2 states of a free atom in the DFT code (1 atoms): 24 s on 8 vCPUs (AMD EPYC).", "rev-vdW-DF2 relaxation of a bulk metal in the DFT code (2 atoms): 9 s on 8 vCPUs (AMD EPYC).", "RPBE single point of a clean slab, with the search for lower states, in the DFT code (16 atoms): 131 s on 16 vCPUs (AMD EPYC).", "RPBE states of a free atom in the DFT code (1 atoms): 16 s on 8 vCPUs (AMD EPYC).", "RPBE relaxation of a bulk metal in the DFT code (2 atoms): 8 s on 8 vCPUs (AMD EPYC)."]}